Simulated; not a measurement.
{"property": "nucleation of a metal on a surface: a small cluster, flat against heaped", "metal": "Ni", "atoms": 5, "substrate": "α-cristobalite SiO₂(101) with 4.9 F per nm²", "series": ["Ni clusters on α-cristobalite SiO₂(101) with 4.9 F per nm², by the number of atoms", "Clusters of 5 atoms on α-cristobalite SiO₂(101) with 4.9 F per nm², by the metal", "Clusters of 5 Ni atoms, by the substrate"], "slab": "The slab was cut from the bulk crystal, with two sheets of tetrahedra. Its lowest layers are held at the bulk's places, and their cut bonds are capped with H. Its top was annealed with the learned potential PET-MAD-S 1.6, and r²SCAN+rVV10 then chose among several forms. Its cell has 104 atoms.", "method": "Plane-wave PAW DFT, with a dipole correction, a 2×2 k-mesh and 0.03 eV of Gaussian smearing, from which the energies are extrapolated to none. r²SCAN+rVV10 (cutoff 570 eV) chose the structures. PBEsol (510 eV) and rev-vdW-DF2 (510 eV) relaxed those again wherever they give a value, with no wider search. All are on r²SCAN+rVV10's lattice. In the DFT code each final energy had a search for lower electronic states with collinear spins, which doesn't try every magnetic order. There is no spin–orbit, zero-point or thermal term, and no vibrations were calculated. The free atom is in each method's lowest state, which needn't be the real atom's.", "search": "The learned potentials PET-MAD-S v1.6.0 and PET-OMat-S v1.0.0 (with D3) and a third one relaxed 566 random, grown and altered starts, some of them as deep as the lone adatom, and any that split or came within 4.3 Å of its periodic image was dropped. r²SCAN+rVV10 at 450 eV on a 1×1 k-mesh shifted off Γ began to relax 26 of their low structures, and went on with 7, of which 3 had the full settings. A potential also chose some of the relaxations' steps, but every structure here ends on DFT's own forces (at most 0.06 eV/Å, or 0.08 in the other relaxed methods).", "definitions": "A cluster is heaped if an atom sits on top of others, or stands over 1.2 Å above one and clearly further from the slab, so an upright one counts. Any other is called flat, and can be tilted, puckered or even three-dimensional. Either may be a saddle. One under which a bond of the slab has parted counts apart, as reacted. Reactions, alloying and defects weren't searched for. But for their difference, the energies are of the lower of flat and heaped, and a positive binding is a gain.", "known_errors": "This method missed our own marks against measurements. In r²SCAN+rVV10, dimers' binding on metals had a median error of 47% (0.09 eV; always guessing the measured median gives 34%), too strong in 6 of 14, with the right sign in 10 of 11 changes over 0.1 eV. Lone atoms' binding, nearly all on metals, had a median error of 26% (0.53 eV; always guessing the measured median gives 15%), too strong in 21 of 26, with the right sign in 48 of 62 changes over 0.1 eV. Whether the flat cluster of six is the lower gave the observed wetting in 50 of 59 pairs, and wrongly said 'wets' in 9 and 'does not wet' in 0, while guessing that metals alone are wetted gets 50. No nitride, silica or passivated face was among these. A search of twice the effort from another seed, on 25 random pairs of this sort, ended over 0.1 eV lower for 8 of 129 structures and as much higher for 1 (by at most 1.2 eV, or 11% of that one's binding against free atoms). It found 6 forms that the first hadn't, and missed 3. With a denser mesh (and a metal one layer thicker) or a wider sheet, the binding per atom of 12 clusters of four against free atoms moved by at most 0.09 eV (2%). Heaped less flat moved by at most 0.11 eV (10% of its mean size), but for one case whose new search missed the lowest heap, by 2.0 eV.", "doubts": ["Some of these results are doubtful; see the notes after them."], "energies_eV": {"heaped less flat, for the whole cluster (positive if flat is lower)": {"r²SCAN+rVV10": -1.44, "rev-vdW-DF2": -1.51}, "binding per atom, against lone adatoms": {"r²SCAN+rVV10": 1.66, "PBEsol": 1.35, "rev-vdW-DF2": 1.49}, "binding of the last atom, against a lone adatom": {"r²SCAN+rVV10": 2.49, "PBEsol": 1.89, "rev-vdW-DF2": 2.04}, "energy per atom over the bulk metal": {"r²SCAN+rVV10": 2.35, "PBEsol": 2.44, "rev-vdW-DF2": 2.28}, "binding per atom, against free atoms": {"r²SCAN+rVV10": 2.5, "PBEsol": 3.02, "rev-vdW-DF2": 2.6}, "binding against two clusters, of 3 and 2 atoms": {"r²SCAN+rVV10": 3.21, "PBEsol": 3.51, "rev-vdW-DF2": 3.41}}, "agreement_on_the_sign": {"heaped less flat, for the whole cluster (positive if flat is lower)": "all 2 methods agree", "binding per atom, against lone adatoms": "all 3 methods agree"}, "changes_of_form": ["In PBEsol the flat cluster became heaped."], "reacted_over_the_lowest_intact_in_r²SCAN+rVV10_eV": 0.03, "structures_in_r²SCAN+rVV10": {"surface_cell_ang": [[12.86, 0.0], [-2.05, 12.69]], "flat": {"shape": "planar", "raised_atoms": 0, "distances_between_neighbours_ang": [2.21, 2.22, 2.22, 2.23, 2.29, 2.3, 2.35], "each_atom's_nearest_in_the_slab_ang": ["F 3.72", "F 2.41", "O 3.65", "F 2.37", "F 2.24"], "heights_over_the_clean_slab's_highest_atom_but_H_ang": [1.59, 1.33, 2.1, 1.31, 1.64], "largest_move_of_a_slab_atom_but_H_ang": 0.25, "bader_charge_e": 0.13, "atoms'_Hirshfeld_moments_muB": [1.3, 1.2, 1.1, 1.1, 1.1], "moment_of_the_cell_muB": 6.0, "highest_filled_and_lowest_empty_level_on_the_mesh_from_the_vacuum_eV": [-4.44, -3.43], "binding_within_the_cluster_lifted_off_and_frozen_eV": 10.3, "binding_of_that_frozen_cluster_to_the_slab_eV": 0.74, "distance_to_its_periodic_image_ang": 9.0, "atoms_from_its_middle_ang": ["Ni 0.81 -1.47 0.00", "Ni 1.43 0.78 -0.27", "Ni -0.66 0.23 0.50", "Ni -0.20 2.27 -0.28", "Ni -1.38 -1.82 0.04"], "nearest_slab_atoms_ang": ["F -2.81 -2.10 -1.66", "F -0.95 3.72 -2.01", "F 2.97 0.69 -2.12", "O -1.29 -0.48 -3.02", "Si -2.57 -1.43 -3.08", "O -0.13 1.87 -3.63"]}, "heaped": {"shape": "three-dimensional", "raised_atoms": 1, "distances_between_neighbours_ang": [2.23, 2.24, 2.27, 2.27, 2.31, 2.32, 2.33, 2.33, 2.36], "each_atom's_nearest_in_the_slab_ang": ["O 1.92", "O 2.11", "F 2.00", "Si 3.98", "F 3.01"], "heights_over_the_clean_slab's_highest_atom_but_H_ang": [0.38, 0.19, 0.8, 2.23, 1.14], "largest_move_of_a_slab_atom_but_H_ang": 1.54, "bader_charge_e": 0.68, "atoms'_Hirshfeld_moments_muB": [0.5, 0.9, 0.9, 0.7, 1.1], "moment_of_the_cell_muB": 4.0, "highest_filled_and_lowest_empty_level_on_the_mesh_from_the_vacuum_eV": [-4.39, -3.34], "binding_within_the_cluster_lifted_off_and_frozen_eV": 10.64, "binding_of_that_frozen_cluster_to_the_slab_eV": 1.84, "distance_to_its_periodic_image_ang": 9.3, "atoms_from_its_middle_ang": ["Ni -0.36 1.10 -0.57", "Ni 0.44 -0.99 -0.76", "Ni -1.81 -0.64 -0.15", "Ni -0.06 -0.12 1.28", "Ni 1.79 0.64 0.19"], "nearest_slab_atoms_ang": ["O -0.55 1.81 -2.35", "F -3.09 -0.61 -1.69", "O 0.76 -1.63 -2.75", "Si -1.87 0.58 -2.20", "F 1.79 -3.10 -0.97", "Si 2.08 -2.52 -2.42", "F 3.52 2.56 -1.34", "Si 0.53 2.42 -3.37", "Si -0.50 -1.61 -3.83", "F -1.85 -3.75 -1.32", "O -1.39 -0.34 -3.50"]}, "reacted": {"shape": "three-dimensional", "distances_between_neighbours_ang": [2.23, 2.24, 2.26, 2.28, 2.29, 2.3, 2.32, 2.46], "each_atom's_nearest_in_the_slab_ang": ["O 1.89, Si 2.15", "Si 2.37", "F 3.64", "O 1.94", "O 2.09, O 2.28"], "heights_over_the_clean_slab's_highest_atom_but_H_ang": [-0.54, 0.97, 1.76, 0.12, -0.3], "slab_bonds_parted": {"O–Si": 1}, "largest_move_of_a_slab_atom_but_H_ang": 1.75, "bader_charge_e": 0.92, "atoms'_Hirshfeld_moments_muB": [0.7, 0.8, 0.7, 1.0, 0.9], "moment_of_the_cell_muB": 4.0, "highest_filled_and_lowest_empty_level_on_the_mesh_from_the_vacuum_eV": [-4.5, -3.33], "distance_to_its_periodic_image_ang": 10.3, "atoms_from_its_middle_ang": ["Ni 1.26 -1.56 -0.94", "Ni -0.29 -0.99 0.57", "Ni -0.59 1.13 1.35", "Ni 0.93 0.79 -0.28", "Ni -1.32 0.63 -0.70"], "nearest_slab_atoms_ang": ["O 2.13 0.00 -1.58", "O -1.67 -0.78 -2.20", "Si -0.75 -2.07 -1.49", "O -2.35 2.32 -1.82", "F 1.46 3.13 -0.90", "O 2.14 -3.52 -2.29", "O -0.37 -2.92 -2.92", "F -1.94 -2.99 -0.92", "F -4.30 1.28 -0.50", "Si -3.88 1.75 -1.94", "Si 2.49 0.48 -3.05", "Si 1.42 3.15 -2.49", "Si 0.88 -3.84 -3.30", "Si -2.85 -0.74 -3.31", "O -0.07 2.76 -2.97", "O -3.84 0.49 -2.94"]}}, "lone_adatom": {"binding_against_the_free_atom_eV": {"r²SCAN+rVV10": 0.84, "PBEsol": 1.67, "rev-vdW-DF2": 1.11}, "in_r²SCAN+rVV10": {"each_atom's_nearest_in_the_slab_ang": ["O 1.83, O 1.92"], "heights_over_the_clean_slab's_highest_atom_but_H_ang": [-2.13], "largest_move_of_a_slab_atom_but_H_ang": 0.39, "bader_charge_e": 0.14, "atoms'_Hirshfeld_moments_muB": [0.0], "moment_of_the_cell_muB": 0.0, "highest_filled_and_lowest_empty_level_on_the_mesh_from_the_vacuum_eV": [-5.18, -2.57]}}, "free_atom's_unpaired_electrons": {"r²SCAN+rVV10": 2.0, "PBEsol": 2.0, "rev-vdW-DF2": 2.0, "HSE06+D3(BJ)": 2.0}, "bulk_metal_cohesive_energy_eV": {"r²SCAN+rVV10": 4.85, "PBEsol": 5.46, "rev-vdW-DF2": 4.88}, "clean_slab_in_r²SCAN+rVV10": {"band_edges_from_the_vacuum_on_a_2x2_mesh_through_Gamma_eV": [-9.39, -2.32]}, "other_runs": "Those of the lone adatom, the clean slab and the other references are in this pair's record of two atoms, and each smaller cluster's in its own.", "notes_on_the_results": {"doubts": ["The lone adatom lies 2.1 Å below the slab's highest atom but H, and so in the surface or a hollow of it.", "In r²SCAN+rVV10 the lone adatom has sunk into the surface, while 5 of the 5 atoms of the cluster that the energies use lie over 1.5 Å higher. So its bindings against lone adatoms include the cost of bringing those up, and don't say how atoms bind when they meet on top of the surface.", "The flat cluster rests on top of the surface's caps, 1.1 Å higher than the foot of the heaped one, which reaches between them, so heaped less flat isn't a preference of shape. Starts at the lone adatom's depth left no lower intact flat one, though a flat one between them may have been missed.", "With 2 and 3 Ni a reacted structure lies lower in r²SCAN+rVV10, so the intact ones that the energies use are only metastable.", "The program questioned the state or energy of the lone adatom in HSE06+D3(BJ) (dispersion_reference_change), the flat cluster of 4 in HSE06+D3(BJ) (dispersion_reference_change), the heaped cluster of 4 in HSE06+D3(BJ) (dispersion_reference_change), the flat cluster in PBEsol (unconfirmed_state) and the free atom in rev-vdW-DF2 (unconfirmed_state)."]}, "run_times": ["relaxations with a learned potential, and not DFT, 4 runs (109 atoms): 5 to 23 s each on one shared H100.", "search for a cluster's structures on the learned potential PET-MAD-S v1.6.0 (109 atoms): 737 s on 8 vCPUs (Intel Xeon).", "search for a cluster's structures on the learned potential PET-OMat-S v1.0.0 (109 atoms): 655 s on 8 vCPUs (AMD EPYC).", "r²SCAN+rVV10 points of a first look at a cluster (first steps chosen on PET-MAD-S v1.6.0, corrected to them), in the DFT code, 7 runs (109 atoms): 145 to 427 s each on 8 vCPUs (AMD EPYC, Intel Xeon).", "r²SCAN+rVV10 points of a first look at a cluster (first steps chosen on PET-OMat-S v1.0.0, corrected to them), in the DFT code, 14 runs (109 atoms): 201 to 1,256 s each on 8 vCPUs (AMD EPYC, AMD EPYC 9755, Intel Xeon).", "r²SCAN+rVV10 points of a first look at a cluster, in the DFT code, 5 runs (109 atoms): 111 to 580 s each on 8 vCPUs (AMD EPYC, Intel Xeon).", "r²SCAN+rVV10 points that relax a cluster (first steps chosen on PET-OMat-S v1.0.0, corrected to them), in the DFT code, 3 runs (109 atoms): 858 to 2,071 s each on 8 vCPUs (AMD EPYC, Intel Xeon).", "r²SCAN+rVV10 points that relax a cluster, in the DFT code, 2 runs (109 atoms): 124 to 330 s each on 8 vCPUs (AMD EPYC, AMD EPYC 9755).", "r²SCAN+rVV10 points that relax a cluster (first steps chosen on PET-MAD-S v1.6.0, corrected to them), in the DFT code, 2 runs (109 atoms): 297 to 505 s each on 8 vCPUs (AMD EPYC, AMD EPYC 9755).", "r²SCAN+rVV10 points that relax a cluster, with the search for lower states (first steps chosen on PET-OMat-S v1.0.0, corrected to them), in the DFT code (109 atoms): 647 s on 16 vCPUs (AMD EPYC).", "r²SCAN+rVV10 points that relax a cluster, with the search for lower states, in the DFT code (109 atoms): 584 s on 16 vCPUs (AMD EPYC).", "r²SCAN+rVV10 points that relax a cluster, with the search for lower states (first steps chosen on PET-MAD-S v1.6.0, corrected to them), in the DFT code (109 atoms): 578 s on 16 vCPUs (Intel Xeon).", "search for a cluster's structures at the lone adatom's depth, on the learned potential PET-MAD-S v1.6.0 (109 atoms): 241 s on 16 vCPUs (AMD EPYC).", "search for a cluster's structures at the lone adatom's depth, on the learned potential PET-OMat-S v1.0.0 (109 atoms): 180 s on 16 vCPUs (AMD EPYC).", "PBEsol points that relax a cluster, with the search for lower states (first steps chosen on PET-OMat-S v1.0.0, corrected to them), in the DFT code (109 atoms): 1,984 s on 16 vCPUs (AMD EPYC).", "rev-vdW-DF2 points that relax a cluster, with the search for lower states (first steps chosen on PET-OMat-S v1.0.0, corrected to them), in the DFT code (109 atoms): 612 s on 16 vCPUs (AMD EPYC).", "r²SCAN+rVV10 single points of a cluster lifted off its slab, with the search for lower states, in the DFT code, 2 runs (5 atoms): 813 to 1,227 s each on 8 vCPUs (AMD EPYC 9755).", "PBEsol points that relax a cluster, with the search for lower states, in the DFT code (109 atoms): 425 s on 16 vCPUs (AMD EPYC).", "rev-vdW-DF2 points that relax a cluster, with the search for lower states, in the DFT code (109 atoms): 416 s on 16 vCPUs (AMD EPYC)."]}